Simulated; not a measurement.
{"material": "Pm-3m SrZrO₃(100) on I4₁/amd BaCu₂O₂(001)", "family": "junctions of semiconductors and insulators", "design": {"substrate": "BaCu2O2", "film": "SrZrO3 Pm-3m", "fit": 1}, "method": "One abrupt interface between two stoichiometric slabs in vacuum, at 0 K, with the film strained to the substrate. Indices are on the axes of each space group's standard setting. Each crystal was relaxed beforehand in r²SCAN+rVV10 in VASP. The learned potential PET-MAD ranked its faces and endings, and with D3 chose the arrangement, and but for magnetic metals and some other magnets set the film's thinning and inner displacements and each slab's far face, which DFT holds as they are. r²SCAN+rVV10 in our DFT code (PAW, 480 eV, dipole correction) relaxed up to 6 Å on each side of the interface, and the same atoms of each slab alone, for up to three pairs of endings. The values are those of the pair with the highest work of separation less the cost of its two cuts, which is the potential's less what the bare slabs gain in DFT. Band edges are those of the unstrained bulk crystals in HSE06, plus any spin–orbit shift from r²SCAN in VASP, lined up by the atoms' potentials in each slab's middle, and followed to the interface along any field there.", "check_against_measurements": {"summary": "The valence offsets were compared with published measurements on 103 pairs, whatever face was measured, and the conduction offsets on 40, many of them derived from measured gaps. They were 0.91 and 0.93 eV off (root mean square). Half of the valence offsets were within 0.38 eV, but 19 missed by over 1 eV, and the worst by 3.9 eV. Sorted afterwards, those with a face that is said to be made neutral by a partly filled plane, or with a warning of a field, did no better than predicting no change, and those with a gap of over 6 eV were about 1.2 eV off. The work and the dipole are unchecked. About a fifth of the library was added after this comparison: most of its magnets, ordered alloys and semimetals, every crystal of over 24 atoms, and those with Pr, Nd or a noble gas.", "properties": {"valence offset": {"bar": "missed, with a mean error in a change of 0.92 eV, against a bar of 0.35 and 1.76 for predicting no change", "least_change_taken_as_resolved": "0.95 eV"}, "conduction offset": {"bar": "missed, with a mean error in a change of 0.70 eV, against a bar of 0.35 and 1.42 for predicting no change", "least_change_taken_as_resolved": "0.95 eV"}}}, "known_limit": "Our DFT code often warns that a k-mesh, which is shifted off Γ, lacks the crystal's symmetry. For 107 bulk crystals with that warning, the HSE06 gaps were within 0.1 eV of VASP's. Its effect on the slabs is untested.", "warnings": ["Nothing tests how far the two crystals would react in time, or whether this interface could be grown. Other faces, endings or oxygen contents can give very different values."], "caution": "Some of these results are doubtful; see the notes after them.", "substrate": {"formula": "BaCu2O2", "space_group": "I4_1/amd", "lattice_lengths_A": [5.693, 5.693, 10.027], "face": "(001)", "cells_in_the_ending": 1, "outer_planes_before_relaxing": "Cu, BaO₂ at 1.3 Å, Cu₂ at 2.5 Å (the cut goes through a plane of Cu₂, and leaves it partly filled, with Cu)", "on_the_relaxed_bare_face": "each element's outermost atom lies at a depth of 0.0 Å for Ba, 0.0 Å for O and 0.0 Å for Cu", "hse06_gap_eV": 2.58, "r2scan_rvv10_gap_without_spin_orbit_coupling_eV": 1.58, "spin_orbit_coupling_included": true, "bare_ionisation_energy_eV": 4.19, "bare_electron_affinity_eV": 1.6}, "film": {"formula": "SrZrO3", "space_group": "Pm-3m", "lattice_lengths_A": [4.14, 4.14, 4.14], "face": "(100)", "cells_in_the_ending": 1, "outer_planes_before_relaxing": "ZrO₂, SrO at 2.1 Å", "on_the_relaxed_bare_face": "each element's outermost atom lies at a depth of 0.0 Å for O, 0.1 Å for Zr and 2.0 Å for Sr", "note": "The lattice lengths are the unstrained crystal's, and the bare levels the strained film's.", "hse06_gap_eV": 4.85, "r2scan_rvv10_gap_without_spin_orbit_coupling_eV": 3.9, "spin_orbit_coupling_included": true, "bare_ionisation_energy_eV": 5.87, "bare_electron_affinity_eV": 1.02}, "fit": "2 cells of SrZrO₃(100) on 1 of BaCu₂O₂(001), with [01-1] along [100], in 32.4 Å² and 90 atoms; the film is strained by −2.8% and −2.8% in the plane and +1.5% along its normal", "values": {"valence_offset_eV": -1.02, "conduction_offset_eV": 1.24, "work_of_separation_J_per_m2": 2.52, "shortest_distance_across_A": 1.99, "interface_dipole_eV": 0.66, "alignment": "straddling (type I), with the lower conduction edge in BaCu₂O₂ and the higher valence edge in BaCu₂O₂"}, "standard_errors": {}, "definitions": {"valence_offset_eV": "The film's valence edge less the substrate's.", "conduction_offset_eV": "The film's conduction edge less the substrate's.", "work_of_separation_J_per_m2": "The energy to part the interface into two relaxed slabs, with the film still strained.", "shortest_distance_across_A": "The shortest distance between an atom of the substrate and one of the film.", "interface_dipole_eV": "How far joining raises the film's levels against the substrate's, from where a common vacuum level puts them."}, "search": ["the learned potential PET-MAD, with D3's dispersion, relaxed 32 placings of 2 pairs of endings, and has a work of separation of 2.49 J/m² for this one", "BaCu₂O₂ ends, before relaxing and in one cell of its face, in Cu, BaO₂ at 1.3 Å, Cu₂ at 2.5 Å (the cut goes through a plane of Cu₂, and leaves it partly filled, with Cu)", "SrZrO₃ ends, before relaxing and in one cell of its face, in ZrO₂, SrO at 2.1 Å"], "other_endings": ["in the same DFT with SrZrO₃ ending in SrO, ZrO₂ at 2.1 Å, which ranks 0.72 J/m² behind: valence offset −1.56 eV, conduction offset +0.70 eV, dipole −0.87 eV and work of separation 1.79 J/m², with a bare ionisation energy of 4.88 eV for SrZrO₃ and O–Cu nearest across (its joined cell's furthest atom, of Cu, moved 0.65 Å; less sure, for a rearranged bare slab)"], "bonding": "shortest distance across 1.99 Å (O–Cu, the film's atom first); contacts within 1.17 times their covalent radii and 0.7 Å of both atoms' shortest: O–Cu 3.1 per nm² at 1.99 Å, Zr–O 6.2 per nm² at 2.08–2.24 Å, O–Ba 6.2 per nm² at 2.66–2.70 Å", "structure": {"cell_A": [[5.693, 0.0, 0.0], [0.0, 5.693, 0.0], [0.0, 0.0, 51.84]], "symbols": "Cu O Ba O Cu Cu O Ba O Cu Cu O Ba O Cu Cu O Ba O Cu Cu O Ba O Cu Cu O Ba O Cu Cu O Ba O Cu Cu O Ba O Cu Sr O Zr O O Sr O Zr O O Sr O Zr O O Sr O Zr O O Sr O Zr O O Sr O Zr O O Sr O Zr O O Sr O Zr O O Sr O Zr O O Sr O Zr O O", "substrate_atoms": 40, "positions_from_the_learned_potential_A": [[5.68, 1.82, 6.64], [5.66, 0.02, 6.61], [2.85, 5.62, 6.58], [2.84, 2.89, 6.99], [4.2, 2.9, 8.19], [1.48, 2.89, 8.19], [5.69, 2.95, 9.25], [5.69, 0.01, 9.22], [2.84, 0.01, 9.3], [2.84, 4.25, 10.44], [2.85, 1.44, 10.45], [2.85, 2.85, 11.65], [0.0, 2.85, 11.76], [5.69, 5.69, 11.86], [1.42, 0.0, 13.01], [4.27, 0.0, 13.01], [2.85, 0.0, 14.16], [2.85, 2.85, 14.26], [5.69, 2.85, 14.37], [0.0, 1.42, 15.52], [0.0, 4.27, 15.52], [0.0, 0.0, 16.67], [2.85, 0.0, 16.77], [2.85, 2.85, 16.88], [4.27, 2.85, 18.02], [1.42, 2.85, 18.02], [0.0, 2.85, 19.17], [0.0, 0.0, 19.28], [2.85, 5.69, 19.38], [2.86, 4.28, 20.54], [2.85, 1.42, 20.52], [2.86, 2.85, 21.67], [0.02, 2.85, 21.8], [5.63, 0.1, 21.87], [1.35, 5.64, 23.01], [4.14, 5.62, 22.93], [2.76, 5.46, 24.18], [2.92, 2.66, 24.29], [0.14, 3.15, 24.38], [5.56, 5.02, 24.96], [0.05, 5.48, 45.0], [0.03, 2.62, 45.26], [0.04, 2.63, 43.2], [1.45, 4.05, 43.15], [4.29, 4.03, 43.14], [0.04, 5.48, 41.01], [0.04, 2.63, 41.05], [0.04, 2.63, 38.97], [1.47, 4.05, 38.97], [4.31, 4.05, 38.97], [0.04, 5.47, 36.87], [0.04, 2.63, 36.87], [0.04, 2.63, 34.76], [1.47, 4.05, 34.76], [4.31, 4.05, 34.76], [0.04, 5.47, 32.66], [0.04, 2.63, 32.66], [0.02, 2.61, 30.57], [1.79, 3.73, 30.48], [4.66, 4.4, 30.57], [0.01, 5.49, 28.52], [5.61, 2.39, 28.49], [0.07, 2.57, 26.39], [1.29, 4.26, 26.77], [4.01, 3.69, 26.55], [2.89, 2.64, 45.0], [2.88, 5.46, 45.26], [2.89, 5.47, 43.2], [4.3, 1.21, 43.15], [1.44, 1.19, 43.14], [2.89, 2.63, 41.01], [2.89, 5.47, 41.05], [2.89, 5.47, 38.97], [4.31, 1.21, 38.97], [1.47, 1.21, 38.97], [2.89, 2.63, 36.87], [2.89, 5.47, 36.87], [2.89, 5.47, 34.76], [4.31, 1.21, 34.76], [1.47, 1.21, 34.76], [2.89, 2.63, 32.66], [2.89, 5.47, 32.66], [2.9, 5.5, 30.58], [3.93, 1.59, 30.69], [1.11, 0.84, 30.6], [2.88, 2.62, 28.51], [3.1, 5.68, 28.47], [2.89, 5.46, 26.42], [4.76, 0.76, 26.06], [1.85, 1.51, 26.44]], "relaxed_positions_A": [[5.68, 1.82, 6.64], [5.66, 0.02, 6.61], [2.85, 5.62, 6.58], [2.84, 2.89, 6.99], [4.2, 2.9, 8.19], [1.48, 2.89, 8.19], [5.69, 2.95, 9.25], [5.69, 0.01, 9.22], [2.84, 0.01, 9.3], [2.84, 4.25, 10.44], [2.85, 1.44, 10.45], [2.85, 2.85, 11.65], [0.0, 2.85, 11.76], [5.69, 5.69, 11.86], [1.42, 0.0, 13.01], [4.27, 0.0, 13.01], [2.85, 0.0, 14.16], [2.85, 2.85, 14.26], [5.69, 2.85, 14.37], [0.0, 1.42, 15.52], [0.0, 4.27, 15.52], [0.0, 0.0, 16.67], [2.85, 0.0, 16.77], [2.85, 2.85, 16.88], [4.27, 2.85, 18.02], [1.42, 2.85, 18.02], [0.0, 2.85, 19.17], [0.0, 0.0, 19.28], [2.85, 5.69, 19.38], [2.85, 4.28, 20.54], [2.85, 1.42, 20.52], [2.86, 2.85, 21.66], [0.03, 2.84, 21.81], [5.63, 0.08, 21.87], [1.34, 5.62, 23.02], [4.15, 5.6, 22.95], [2.76, 5.47, 24.18], [2.93, 2.65, 24.3], [0.13, 3.13, 24.38], [5.56, 5.04, 24.95], [0.04, 5.49, 45.01], [0.03, 2.62, 45.27], [0.04, 2.63, 43.21], [1.45, 4.06, 43.15], [4.29, 4.04, 43.15], [0.04, 5.48, 41.01], [0.04, 2.63, 41.06], [0.04, 2.63, 38.97], [1.46, 4.06, 38.97], [4.31, 4.06, 38.97], [0.04, 5.48, 36.87], [0.04, 2.63, 36.87], [0.04, 2.63, 34.77], [1.46, 4.06, 34.77], [4.31, 4.06, 34.77], [0.04, 5.48, 32.67], [0.04, 2.63, 32.67], [0.02, 2.61, 30.58], [1.78, 3.74, 30.48], [4.65, 4.4, 30.58], [0.01, 5.48, 28.52], [5.61, 2.41, 28.49], [0.07, 2.57, 26.38], [1.27, 4.28, 26.73], [4.01, 3.7, 26.55], [2.89, 2.64, 45.01], [2.88, 5.47, 45.27], [2.88, 5.48, 43.21], [4.3, 1.21, 43.15], [1.44, 1.19, 43.15], [2.89, 2.63, 41.01], [2.89, 5.48, 41.06], [2.89, 5.48, 38.97], [4.31, 1.21, 38.97], [1.46, 1.21, 38.97], [2.89, 2.63, 36.87], [2.89, 5.48, 36.87], [2.89, 5.48, 34.77], [4.31, 1.21, 34.77], [1.46, 1.21, 34.77], [2.89, 2.63, 32.67], [2.89, 5.48, 32.67], [2.9, 5.5, 30.59], [3.93, 1.59, 30.7], [1.11, 0.85, 30.6], [2.89, 2.62, 28.51], [3.09, 5.67, 28.48], [2.89, 5.46, 26.42], [4.75, 0.77, 26.08], [1.86, 1.52, 26.46]], "largest_force_eV_per_A": 0.03}, "notes_on_the_results": {"warnings": ["BaCu₂O₂'s bare levels, and so the dipole, are those of its partly filled plane, and may be far from a real surface's. So may the line-up, where the crystals hardly bond.", "In the slab of SrZrO₃, the elements' potentials have shifted from the bulk's by amounts that differ by 0.48 eV, and their mean places its edges.", "Alone, the slab of BaCu₂O₂ has rearranged, moving an atom of Cu by 1.2 Å. Its bare levels are that slab's, and the work is measured against it."]}, "run_times": ["structure search with the learned potential PET-MAD and D3 (90 atoms): 266 s on 16 vCPUs (AMD EPYC).", "r²SCAN+rVV10 potentials and edges of a bulk crystal in our DFT code, 2 runs (5 to 10 atoms): 4 to 6 s each on 16 vCPUs (AMD EPYC).", "HSE06 band edges of a bulk crystal in our DFT code, 2 runs (5 to 10 atoms): 7 s each on 16 vCPUs (AMD EPYC).", "r²SCAN+rVV10 relaxation of a slab in our DFT code, 5 runs (40 to 90 atoms): 83 to 379 s each on 16 vCPUs (AMD EPYC, Intel Xeon).", "r²SCAN+rVV10 single point of a slab in our DFT code, 5 runs (40 to 90 atoms): 32 to 176 s each on 16 vCPUs (AMD EPYC, Intel Xeon)."]}